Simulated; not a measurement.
{"formula": "ScNi2Sb2", "space_group": "P4/nmm", "property": "Bader charges", "method": {"name": "r²SCAN, with Bader's analysis of the density", "program": "our DFT code", "known_error": "In our tests on over 100 crystals, our DFT code's and VASP's mean charges of an element differed by 0.01 e in the median, and by about 0.3 e at most, in perchlorates, where our DFT code's match a calculation with all the electrons."}, "notes": ["Sites are numbered by element in the order of the structure's list, and are given only where an element's atoms differ by 0.05 e or more.", "A Bader charge is not an oxidation state: in a salt it's usually smaller, and in an alloy it also counts how the atoms share the space.", "Our own script averages the atoms' charges, and gives any maximum of the density on a bond between two like atoms of a non-metal or metalloid to those atoms.", "Electrons between the atoms, as in an electride, count as an atom's unless the density has a maximum there.", "The values leave out spin–orbit coupling."], "caution": "The crystal's structure or ground state is in some doubt; see the notes after the results.", "structure": {"origin_choice": 2, "cell": {"a": 4.243, "c": 10.39}, "sites": [["Sc", "2c", 0.25, 0.25, 0.1975], ["Ni", "2a", 0.75, 0.25, 0], ["Ni", "2c", 0.25, 0.25, 0.6339], ["Sb", "2b", 0.75, 0.25, 0.5], ["Sb", "2c", 0.25, 0.25, 0.8679]], "relaxed_in": "r²SCAN", "starting_structure": "a guess, made by putting other elements into a known structure and scaling its cell"}, "values": {"mean_charges_e": {"Sc": 1.59, "Ni": -0.49, "Sb": -0.31}, "charges_of_unlike_sites_e": {"Sb1": 0.0, "Sb2": -0.61}, "mean_basin_volumes_Å3": {"Sc": 13.2, "Ni": 15.6, "Sb": 24.6}}, "ground_state": {"method": "r²SCAN", "program": "our DFT code", "energy_above_hull_meV_per_atom": 281, "magnetic_order": "none"}, "notes_on_the_results": {"notes": ["The remaining notes are on the crystal's structure and ground state.", "The crystal's relaxation moved far from the starting structure."]}, "run_times": {"this_property": ["Our DFT code, r²SCAN single point with Bader charges (10 atoms, 486 k-points): 21 s on 4 vCPUs (AMD EPYC)."]}}